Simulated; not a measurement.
{"material": "Im-3m K(100) on P-31m SrSb₂O₆(10-12)", "family": "metals on semiconductors and insulators", "design": {"substrate": "SrSb2O6", "film": "K", "fit": 1}, "method": "One abrupt interface between two stoichiometric slabs in vacuum, at 0 K, with the film strained to the substrate. Indices are on the axes of each space group's standard setting. Each crystal was relaxed beforehand in r²SCAN+rVV10 in VASP. The learned potential PET-MAD ranked its faces and endings, and with D3 chose the arrangement, and but for magnetic metals and some other magnets set the film's thinning and inner displacements and each slab's far face, which DFT holds as they are. r²SCAN+rVV10 in our DFT code (PAW, 480 eV, dipole correction) relaxed up to 6 Å on each side of the interface, and the same atoms of each slab alone, for up to three pairs of endings. The values are those of the pair with the highest work of separation less the cost of its two cuts, which is the potential's less what the bare slabs gain in DFT. Band edges are those of the unstrained bulk crystals in HSE06, plus any spin–orbit shift from r²SCAN in VASP, lined up by the atoms' potentials in each slab's middle, and followed to the interface along any field there.", "check_against_measurements": {"summary": "The barriers were compared with published measurements on 249 pairs, whatever face was measured and with a pair's two barriers related by its measured gap, and were 0.45 eV off for electrons and 0.53 for holes (root mean square), with the largest misses on wide gaps. Their differences between two substrates under one metal beat predicting none, though for electrons only narrowly without the gaps of over 5 eV, but those between two metals on one substrate didn't: they were 0.44 eV off against 0.38, though 70% of those measured at 0.2 eV or more had the right sign. The works were compared with those of 62 pairs, mostly from liquid drops on ceramics or glass and then raised by 28% (the median by which the solid metals' calculated surface energies exceed their liquids' measured surface tensions), and were 0.76 J/m² too high on average, most of all on nitrides, SiC and diamond, and their differences were worse than predicting none (1.04 against 0.54 J/m²). The dipole is unchecked. Where two metals' barriers were calculated to differ by 0.65 eV or more, the measured difference was typically a third of that, so a ranking of metals is the calculation's, and may not hold in real contacts. The 25 electron barriers that were calculated at 0.6 eV or less, with 1.5 eV or more for holes, were 0.5 eV too low on average. About a fifth of the library was added after this comparison: most of its magnets, ordered alloys and semimetals, every crystal of over 24 atoms, and those with Pr, Nd or a noble gas. Eleven electron barriers with those metals, seven of them Cr's, were then 0.77 eV off, or 0.43 without Cr on BN, which was 2.2 eV too low. Three more were stopped unfinished.", "properties": {"electron barrier": {"bar": "missed, with an error in a change of substrate of 0.63 eV, against a bar of 0.40 and 1.31 for predicting no change", "least_change_taken_as_resolved": "0.65 eV"}, "hole barrier": {"bar": "missed, with an error in a change of substrate of 0.80 eV, against a bar of 0.40 and 1.71 for predicting no change", "least_change_taken_as_resolved": "0.8 eV"}}, "failed": {"a barrier's change between two metals on one substrate": "an error of 0.44 eV, against a bar of 0.40 and 0.38 for predicting no change", "work of separation": "an error in a change of 1.04 J/m², against a bar of 0.45 and 0.54 for predicting no change"}}, "known_limit": "Against measurements of liquid metals on crystals with a gap, this method's works of separation did worse than predicting no change. They are those of ideal, clean faces, and can be many times the measured ones, above all on diamond, SiC and nitrides.", "warnings": ["Nothing tests how far the two crystals would react in time, or whether this interface could be grown. Other faces, endings or oxygen contents can give very different values."], "caution": "Some of these results are doubtful; see the notes after them.", "substrate": {"formula": "SrSb2O6", "space_group": "P-31m", "lattice_lengths_A": [5.286, 5.286, 5.347], "face": "(10-12)", "cells_in_the_ending": 1, "outer_planes_before_relaxing": "SbO, O at 0.5 Å, SrO₂ at 1.0 Å, SbO at 1.6 Å", "on_the_relaxed_bare_face": "each element's outermost atom lies at a depth of 0.0 Å for O, 0.7 Å for Sb and 1.1 Å for Sr", "hse06_gap_eV": 4.86, "r2scan_rvv10_gap_without_spin_orbit_coupling_eV": 3.7, "spin_orbit_coupling_included": true, "bare_ionisation_energy_eV": 8.8, "bare_electron_affinity_eV": 3.95}, "film": {"formula": "K", "space_group": "Im-3m", "lattice_lengths_A": [5.304, 5.304, 5.304], "face": "(100)", "cells_in_the_ending": 1, "outer_planes_before_relaxing": "K, K at 2.7 Å", "note": "The lattice lengths are the unstrained crystal's, and the bare levels the strained film's.", "bare_work_function_eV": 2.19}, "fit": "2 cells of K(100) on 1 of SrSb₂O₆(10-12), with [001] along [1-210], in 56.0 Å² and 82 atoms; the film is strained by −0.1% and −0.3% in the plane and +0.8% along its normal", "values": {"electron_barrier_eV": 0.0, "hole_barrier_eV": 4.85, "work_of_separation_J_per_m2": 1.74, "shortest_distance_across_A": 2.49, "interface_dipole_eV": -1.76}, "standard_errors": {"electron_barrier_eV": 0.2, "hole_barrier_eV": 0.2, "interface_dipole_eV": 0.2}, "definitions": {"electron_barrier_eV": "The substrate's conduction edge less the Fermi level.", "hole_barrier_eV": "The Fermi level less the substrate's valence edge.", "work_of_separation_J_per_m2": "The energy to part the interface into two relaxed slabs, with the film still strained.", "shortest_distance_across_A": "The shortest distance between an atom of the substrate and one of the film.", "interface_dipole_eV": "How far joining raises the film's levels against the substrate's, from where a common vacuum level puts them.", "standard_errors": "Rough allowances for tied endings, a field in a slab, charge in r²SCAN's bands or a semimetal's gap on the k-mesh. They aren't statistical, and leave out the method's own error."}, "search": ["the learned potential PET-MAD, with D3's dispersion, relaxed 32 placings, and has a work of separation of 1.98 J/m² for this one", "SrSb₂O₆ ends, before relaxing and in one cell of its face, in SbO, O at 0.5 Å, SrO₂ at 1.0 Å, SbO at 1.6 Å"], "other_endings": [], "bonding": "shortest distance across 2.49 Å (K–O, the film's atom first); contacts within 1.17 times their covalent radii and 0.7 Å of both atoms' shortest: K–O 21.4 per nm² at 2.49–3.02 Å, K–Sb 1.8 per nm² at 3.44 Å", "structure": {"cell_A": [[5.286, 0.0, 0.0], [0.0, 10.603, 0.0], [0.0, 0.0, 43.2]], "symbols": "O Sb O O Sr O O Sb O O Sb O O Sr O O Sb O O Sb O O Sr O O Sb O O Sb O O Sr O O Sb O O Sb O O Sr O O Sb O O Sb O O Sr O O Sb O O Sb O O Sr O O Sb O O Sb O O Sr O O Sb O K K K K K K K K K K", "substrate_atoms": 72, "positions_from_the_learned_potential_A": [[3.18, 9.72, 7.23], [2.91, 7.9, 7.9], [2.02, 6.42, 7.22], [1.01, 0.94, 8.03], [2.6, 4.29, 8.35], [4.48, 7.19, 8.56], [3.61, 1.9, 8.6], [2.61, 0.16, 8.87], [1.99, 8.86, 9.34], [0.6, 3.42, 9.49], [5.28, 1.49, 9.63], [4.27, 10.4, 9.93], [3.61, 4.82, 10.46], [5.27, 8.17, 10.59], [1.64, 0.8, 10.53], [1.0, 5.81, 11.0], [5.28, 4.1, 11.28], [4.62, 2.24, 11.4], [3.29, 7.29, 11.9], [2.63, 5.42, 12.09], [1.64, 3.71, 12.35], [1.0, 8.79, 12.76], [2.64, 1.44, 12.85], [4.29, 4.69, 12.93], [3.64, 9.76, 13.33], [2.64, 8.06, 13.61], [1.99, 6.18, 13.8], [0.65, 0.65, 14.2], [0.0, 9.38, 14.38], [4.29, 7.67, 14.67], [3.64, 2.14, 15.07], [-0.0, 5.39, 15.15], [1.65, 8.65, 15.24], [1.0, 3.11, 15.64], [5.29, 1.41, 15.92], [4.64, 10.14, 16.11], [3.29, 4.6, 16.51], [2.64, 2.73, 16.69], [1.65, 1.02, 16.98], [1.0, 6.09, 17.38], [2.64, 9.35, 17.46], [4.29, 2.0, 17.55], [3.64, 7.07, 17.95], [2.64, 5.36, 18.23], [1.99, 3.49, 18.42], [0.65, 8.56, 18.82], [0.0, 6.68, 19.0], [4.29, 4.98, 19.29], [3.64, 10.05, 19.69], [-0.0, 2.7, 19.77], [1.65, 5.97, 19.88], [0.93, 0.46, 20.42], [5.28, 9.27, 20.53], [4.63, 7.42, 20.73], [3.34, 1.91, 21.27], [2.65, 0.03, 21.31], [1.59, 8.97, 21.7], [0.94, 3.34, 22.18], [2.67, 6.64, 22.1], [4.2, 9.72, 22.15], [3.6, 4.41, 22.76], [2.64, 2.69, 23.0], [2.24, 0.7, 23.2], [0.68, 5.97, 23.55], [5.28, 4.12, 23.82], [4.24, 2.38, 24.17], [3.42, 7.1, 24.52], [5.29, 0.29, 23.8], [1.58, 3.11, 24.64], [5.28, 9.17, 25.41], [5.19, 7.08, 25.21], [4.85, 4.71, 25.62], [2.63, 1.14, 35.98], [5.27, 9.09, 33.31], [2.63, 1.14, 30.64], [0.04, 9.03, 28.12], [2.64, 9.38, 25.12], [2.63, 6.44, 35.98], [5.27, 3.79, 33.31], [2.63, 6.44, 30.64], [5.15, 2.48, 26.81], [2.4, 5.18, 26.04]], "relaxed_positions_A": [[3.18, 9.72, 7.23], [2.91, 7.9, 7.9], [2.02, 6.42, 7.22], [1.01, 0.94, 8.03], [2.6, 4.29, 8.35], [4.48, 7.19, 8.56], [3.61, 1.9, 8.6], [2.61, 0.16, 8.87], [1.99, 8.86, 9.34], [0.6, 3.42, 9.49], [5.28, 1.49, 9.63], [4.27, 10.4, 9.93], [3.61, 4.82, 10.46], [5.27, 8.17, 10.59], [1.64, 0.8, 10.53], [1.0, 5.81, 11.0], [5.28, 4.1, 11.28], [4.62, 2.24, 11.4], [3.29, 7.29, 11.9], [2.63, 5.42, 12.09], [1.64, 3.71, 12.35], [1.0, 8.79, 12.76], [2.64, 1.44, 12.85], [4.29, 4.69, 12.93], [3.64, 9.76, 13.33], [2.64, 8.06, 13.61], [1.99, 6.18, 13.8], [0.65, 0.65, 14.2], [0.0, 9.38, 14.38], [4.29, 7.67, 14.67], [3.64, 2.14, 15.07], [0.0, 5.39, 15.15], [1.65, 8.65, 15.24], [1.0, 3.11, 15.64], [5.29, 1.41, 15.92], [4.64, 10.14, 16.11], [3.29, 4.6, 16.51], [2.64, 2.73, 16.69], [1.65, 1.02, 16.98], [1.0, 6.09, 17.38], [2.64, 9.35, 17.46], [4.29, 2.0, 17.55], [3.64, 7.07, 17.95], [2.64, 5.36, 18.23], [1.99, 3.49, 18.42], [0.65, 8.56, 18.82], [0.0, 6.68, 19.0], [4.29, 4.98, 19.29], [3.64, 10.05, 19.69], [0.0, 2.7, 19.77], [1.65, 5.96, 19.86], [0.93, 0.45, 20.37], [5.27, 9.27, 20.54], [4.63, 7.42, 20.72], [3.32, 1.93, 21.22], [2.64, 0.05, 21.3], [1.59, 8.97, 21.69], [0.96, 3.42, 22.12], [2.66, 6.67, 22.18], [4.2, 9.75, 22.15], [3.63, 4.44, 22.68], [2.65, 2.74, 22.95], [2.23, 0.75, 23.16], [0.63, 6.03, 23.57], [5.29, 4.14, 23.78], [4.26, 2.4, 24.07], [3.36, 7.07, 24.56], [5.3, 0.29, 23.86], [1.61, 3.18, 24.58], [5.36, 9.04, 25.25], [5.13, 7.01, 25.27], [4.79, 4.68, 25.55], [2.69, 1.04, 36.02], [5.33, 8.99, 33.35], [2.68, 1.04, 30.68], [0.14, 9.05, 28.03], [2.67, 9.38, 25.17], [2.69, 6.34, 36.02], [5.33, 3.68, 33.35], [2.68, 6.34, 30.68], [5.11, 2.61, 26.95], [2.37, 5.15, 26.15]], "largest_force_eV_per_A": 0.045}, "notes_on_the_results": {"warnings": ["The Fermi level has reached r²SCAN's own conduction band, whose carriers hold it back, so the barriers are less sure. The edges are read just behind the relaxed atoms.", "The joined cell has rearranged, moving an atom of O in SrSb₂O₆ by 1.2 Å and an atom of K in K by 2.3 Å, and another search could end elsewhere."]}, "run_times": ["structure search with the learned potential PET-MAD and D3 (82 atoms): 366 s on 16 vCPUs (AMD EPYC).", "r²SCAN+rVV10 potentials and edges of a bulk crystal in our DFT code (9 atoms): 5 s on 16 vCPUs (AMD EPYC).", "HSE06 band edges of a bulk crystal in our DFT code (9 atoms): 9 s on 16 vCPUs (AMD EPYC).", "r²SCAN+rVV10 relaxation of a slab in our DFT code, 2 runs (72 to 82 atoms): 81 to 217 s each on 16 vCPUs (Intel Xeon).", "r²SCAN+rVV10 single point of a slab in our DFT code, 2 runs (72 to 82 atoms): 85 to 173 s each on 16 vCPUs (AMD EPYC, Intel Xeon).", "r²SCAN+rVV10 relaxation of a slab in our DFT code (10 atoms): 29 s on 16 vCPUs (Intel Xeon).", "r²SCAN+rVV10 single point of a slab in our DFT code (10 atoms): 36 s on 16 vCPUs (AMD EPYC)."]}